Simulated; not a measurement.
{"property": "energy of slip along a plane", "host": "SiC", "host_structure": "6H", "slip": "slip by 1/3[1 -1 0 0] on (0 0 0 1), in the glide set", "condition": "+3% of normal strain", "series": ["The slip by 1/3[1 -1 0 0] on (0 0 0 1), in the glide set in 6H-SiC, by normal strain"], "definition": "It's the generalised stacking-fault energy: the excess over the perfect crystal, for each unit of area, as the crystal above a plane slips on that below. Its highest value is the unstable fault energy, and isn't a dislocation's Peierls barrier. On the straight path the atoms and the cell relax only along the normal. No atom relaxes along the vector, and the plane keeps its smallest cell, so a lower route may exist. Where the plane has unlike gaps between its layers of atoms, the curve is for one of them, which the structure shows. The strain lies along the normal, with the plane's lattice held. Every functional's energy is at r²SCAN's constant normal stress, and counts the work done against that, which is most of the strain's effect, so their agreement on it says little.", "method": "r²SCAN, with plane waves and PAW, in a leaning periodic cell of 24 atoms with no vacuum, and one slip plane in its 31 Å. The learned potential PET-MAD mapped 77 shifts, up to 0.6 Å to either side of the straight path, in the unstrained neutral crystal. It found no route over 4% lower, and r²SCAN's top fell by under 2% when it was shaken and freed sideways. The plane waves faded out smoothly about a cutoff of 390 eV, with Gaussian smearing of 0.05 eV, and energies are taken to zero width. It was relaxed on 9×9×1 k-points, and its energy is on 15×15×1. The DFT code's search for lower electronic states ran on each final structure, and included magnetic ones. HSE06, PBEsol and LDA repeated the highest points and the end as single points on r²SCAN's structures, at 390, 390 and 390 eV. The structures were scaled by 1.000 for PBEsol and 0.994 for LDA, which brings the pure host to that functional's own volume. HSE06 took the coarser mesh, and its energies add r²SCAN's change from that to the finer one. There is no spin–orbit coupling, and no vibration or temperature. Neighbours are listed out to 2.30 Å, or to 1.22 times the nearest one's distance if that is more.", "known_errors": "The energy of slip hasn't been checked against measurements. Cells half as long again moved six curves' tops by 0.3% on average. A search on a wider grid, with about four times the points, found no lower unbroken path for any of 20 curves drawn at random. The effect of strain or of carriers hasn't been checked against measurements.", "geometry_r2SCAN": {"vector_in_the_printed_cells_ang": [0.0, 1.777, 0.0], "its_length_ang": 1.777, "gap_between_the_atomic_planes_ang": 0.655}, "straight_path": {"highest_energy_mJ_per_m2": {"r2SCAN": 2923, "HSE06": 3002, "PBEsol": 2760, "LDA": 2857}, "agreement": "The methods agree on the sign. They span 242, or 8% of their mean size.", "its_share_of_the_vector": 0.5, "steepest_slope_r2SCAN_GPa": 52.52, "curve_r2SCAN": {"share_of_the_vector": [0.1, 0.2, 0.3, 0.4, 0.5, 0.6, 0.7, 0.8, 0.9, 1.0], "energy_mJ_per_m2": [424, 1303, 2162, 2732, 2923, 2722, 2144, 1290, 421, 2.1], "restoring_stress_GPa": [42.02, 52.33, 41.86, 21.62, -0.32, -22.1, -41.88, -51.86, -41.49, 0.0], "expansion_along_the_normal_ang": [0.01, 0.04, 0.08, 0.1, 0.11, 0.1, 0.07, 0.04, 0.02, 0.0], "gap_on_the_mesh_eV": [1.76, 0.83, 0.11, 0.0, 0.0, 0.0, 0.2, 0.89, 1.72, 2.16], "shortest_distance_across_the_plane_ang": ["C–Si 1.83", "C–Si 1.79", "C–Si 1.77", "C–Si 1.76", "C–Si 1.76", "C–Si 1.76", "C–Si 1.77", "C–Si 1.79", "C–Si 1.83", "C–Si 1.90"]}, "at_the_highest_point_r2SCAN": {"on_the_coarser_mesh_mJ_per_m2": 2922, "nearest_inequivalent_atoms": [{"element": "C", "height_ang": -2.98, "neighbours_ang": "3 Si at 1.896, 1 Si at 1.930", "bader_charge_e": -2.85}, {"element": "Si", "height_ang": -2.32, "neighbours_ang": "4 C at 1.897", "bader_charge_e": 2.88}, {"element": "C", "height_ang": -0.42, "neighbours_ang": "2 Si at 1.755, 1 Si at 1.900", "bader_charge_e": -2.76}, {"element": "Si", "height_ang": 0.42, "neighbours_ang": "2 C at 1.755, 1 C at 1.909", "bader_charge_e": 2.76}, {"element": "C", "height_ang": 2.33, "neighbours_ang": "3 Si at 1.895, 1 Si at 1.909", "bader_charge_e": -2.88}, {"element": "Si", "height_ang": 2.99, "neighbours_ang": "3 C at 1.895, 1 C at 1.927", "bader_charge_e": 2.86}], "cell_ang": [[3.079, 0.0, 0.0], [1.539, 2.666, 0.0], [0.0, 0.889, 31.228]], "atoms_ang": ["Si 3.079 1.777 0.333", "C 3.079 1.777 2.262", "Si 1.539 0.889 2.922", "C 1.539 0.889 4.851", "Si 1.539 2.666 5.515", "C 1.539 2.666 7.451", "Si 1.539 0.889 8.110", "C 1.539 0.889 10.040", "Si 3.079 1.777 10.700", "C 3.079 1.777 12.630", "Si 1.539 2.666 13.289", "C 1.539 2.666 15.188", "Si 3.079 2.666 16.032", "C 3.079 2.666 17.942", "Si 1.539 1.777 18.598", "C 1.539 1.777 20.524", "Si 3.079 0.889 21.189", "C 3.079 0.889 23.124", "Si 1.539 1.777 23.784", "C 1.539 1.777 25.713", "Si 3.079 2.666 26.373", "C 3.079 2.666 28.302", "Si 3.079 0.889 28.966", "C 3.079 0.889 30.902"]}}, "energy_at_the_straight_path's_end_mJ_per_m2": {"r2SCAN": 2.1, "HSE06": 1.9, "PBEsol": 2.8, "LDA": 2.8}, "perfect_crystal_r2SCAN": {"space_group": "P6_3mc (186)", "unstrained_cell_to_which_the_indices_refer": {"a_ang": 3.079, "b_ang": 3.079, "c_ang": 15.107, "alpha": 90.0, "beta": 90.0, "gamma": 120.0}, "bulk_modulus_at_fixed_shape_and_sites_GPa": 227, "unstrained_gap_eV": 2.4, "stress_xx_yy_zz_GPa_tension_positive": [1.3, 1.3, 15.9], "atoms": [{"element": "Si", "neighbours_ang": "3 C at 1.894, 1 C at 1.935", "bader_charge_e": 2.86}, {"element": "C", "neighbours_ang": "3 Si at 1.895, 1 Si at 1.935", "bader_charge_e": -2.86}, {"element": "Si", "neighbours_ang": "3 C at 1.896, 1 C at 1.941", "bader_charge_e": 2.85}]}, "run_times": ["r²SCAN relaxation of the perfect crystal, in the DFT code (12 atoms): 18 s on 8 vCPUs (AMD EPYC).", "a search of paths of slip on the learned potential PET-MAD (24 atoms): 42 s on 16 vCPUs (AMD EPYC).", "r²SCAN single points of the perfect crystal, in the DFT code (24 atoms): 70 s on 8 vCPUs (AMD EPYC 9755).", "r²SCAN relaxations and single points along a slip, in the DFT code, 2 runs (24 atoms): 232 to 753 s each on 16 vCPUs (Intel Xeon).", "HSE06 single points on r²SCAN's structures, in the DFT code (24 atoms): 169 s on 16 vCPUs (AMD EPYC).", "PBEsol search for the perfect crystal's volume, in the DFT code (12 atoms): 4 s on 8 vCPUs (AMD EPYC).", "PBEsol single points on r²SCAN's structures, in the DFT code (24 atoms): 33 s on 16 vCPUs (AMD EPYC).", "LDA search for the perfect crystal's volume, in the DFT code (12 atoms): 7 s on 8 vCPUs (AMD EPYC).", "LDA single points on r²SCAN's structures, in the DFT code (24 atoms): 48 s on 16 vCPUs (Intel Xeon)."]}